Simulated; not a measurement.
{"formula": "Cu2MgF8", "space_group": "P2_1/c", "property": "Bader charges", "method": {"name": "r²SCAN, with Bader's analysis of the density", "program": "our DFT code", "known_error": "In our tests on over 100 crystals, our DFT code's and VASP's mean charges of an element differed by 0.01 e in the median, and by about 0.3 e at most, in perchlorates, where our DFT code's match a calculation with all the electrons."}, "notes": ["Sites are numbered by element in the order of the structure's list, and are given only where an element's atoms differ by 0.05 e or more.", "A Bader charge is not an oxidation state: in a salt it's usually smaller, and in an alloy it also counts how the atoms share the space.", "Our own script averages the atoms' charges, and gives any maximum of the density on a bond between two like atoms of a non-metal or metalloid to those atoms.", "The remaining notes are on the crystal's structure and ground state.", "In our tests on oxides and fluorides of Cu or Ag that is beyond divalent, the gap in r²SCAN was typically 45 to 65% narrower than HSE06's, which may itself be too wide."], "caution": "The crystal's structure or ground state is in some doubt; see the notes after the results.", "structure": {"cell": {"a": 5.276, "b": 4.951, "c": 10.578, "beta": 108.86}, "sites": [["Cu", "4e", 0.3718, 0.2399, 0.3153], ["Mg", "2a", 0, 0, 0], ["F", "4e", 0.0861, 0.1994, 0.1735], ["F", "4e", 0.1711, 0.2234, 0.4199], ["F", "4e", 0.3404, 0.7127, 0.5447], ["F", "4e", 0.4288, 0.7468, 0.288]], "relaxed_in": "r²SCAN", "starting_structure": "a guess, made by putting other elements into another crystal's structure, and relaxing or resizing it with learned potentials"}, "values": {"mean_charges_e": {"Cu": 1.62, "Mg": 1.81, "F": -0.63}, "charges_of_unlike_sites_e": {"F1": -0.64, "F2": -0.65, "F3": -0.64, "F4": -0.59}, "mean_basin_volumes_Å3": {"Cu": 8.6, "Mg": 4.6, "F": 13.6}}, "ground_state": {"method": "r²SCAN", "program": "our DFT code", "energy_above_hull_meV_per_atom": 103, "magnetic_order": "none"}, "notes_on_the_results": {"notes": ["The remaining notes are on the crystal's structure and ground state.", "Learned potentials relaxed some other structures of this formula and put them higher, and DFT didn't calculate them, so one may still be lower."]}, "run_times": {"this_property": ["Our DFT code, r²SCAN single point with Bader charges (22 atoms, 144 k-points): 13 s on 16 vCPUs (AMD EPYC)."]}}